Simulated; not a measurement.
{"material": "P6₂22 NbSi₂(0001) on Fm-3m ThO₂(111)", "family": "metals on semiconductors and insulators", "design": {"substrate": "ThO2", "film": "NbSi2", "fit": 1}, "method": "One abrupt interface between two stoichiometric slabs in vacuum, at 0 K, with the film strained to the substrate. Indices are on the axes of each space group's standard setting. Each crystal was relaxed beforehand in r²SCAN+rVV10 in VASP. The learned potential PET-MAD ranked its faces and endings, and with D3 chose the arrangement, and but for magnetic metals and some other magnets set the film's thinning and inner displacements and each slab's far face, which DFT holds as they are. r²SCAN+rVV10 in our DFT code (PAW, 480 eV, dipole correction) relaxed up to 6 Å on each side of the interface, and the same atoms of each slab alone, for up to three pairs of endings. The values are those of the pair with the highest work of separation less the cost of its two cuts, which is the potential's less what the bare slabs gain in DFT. Band edges are those of the unstrained bulk crystals in HSE06, plus any spin–orbit shift from r²SCAN in VASP, lined up by the atoms' potentials in each slab's middle, and followed to the interface along any field there.", "check_against_measurements": {"summary": "The barriers were compared with published measurements on 249 pairs, whatever face was measured and with a pair's two barriers related by its measured gap, and were 0.45 eV off for electrons and 0.53 for holes (root mean square), with the largest misses on wide gaps. Their differences between two substrates under one metal beat predicting none, though for electrons only narrowly without the gaps of over 5 eV, but those between two metals on one substrate didn't: they were 0.44 eV off against 0.38, though 70% of those measured at 0.2 eV or more had the right sign. The works were compared with those of 62 pairs, mostly from liquid drops on ceramics or glass and then raised by 28% (the median by which the solid metals' calculated surface energies exceed their liquids' measured surface tensions), and were 0.76 J/m² too high on average, most of all on nitrides, SiC and diamond, and their differences were worse than predicting none (1.04 against 0.54 J/m²). The dipole is unchecked. Where two metals' barriers were calculated to differ by 0.65 eV or more, the measured difference was typically a third of that, so a ranking of metals is the calculation's, and may not hold in real contacts. The 25 electron barriers that were calculated at 0.6 eV or less, with 1.5 eV or more for holes, were 0.5 eV too low on average. About a fifth of the library was added after this comparison: most of its magnets, ordered alloys and semimetals, every crystal of over 24 atoms, and those with Pr, Nd or a noble gas. Eleven electron barriers with those metals, seven of them Cr's, were then 0.77 eV off, or 0.43 without Cr on BN, which was 2.2 eV too low. Three more were stopped unfinished.", "properties": {"electron barrier": {"bar": "missed, with an error in a change of substrate of 0.63 eV, against a bar of 0.40 and 1.31 for predicting no change", "least_change_taken_as_resolved": "0.65 eV"}, "hole barrier": {"bar": "missed, with an error in a change of substrate of 0.80 eV, against a bar of 0.40 and 1.71 for predicting no change", "least_change_taken_as_resolved": "0.8 eV"}}, "failed": {"a barrier's change between two metals on one substrate": "an error of 0.44 eV, against a bar of 0.40 and 0.38 for predicting no change", "work of separation": "an error in a change of 1.04 J/m², against a bar of 0.45 and 0.54 for predicting no change"}}, "known_limit": "Against measurements of liquid metals on crystals with a gap, this method's works of separation did worse than predicting no change. They are those of ideal, clean faces, and can be many times the measured ones, above all on diamond, SiC and nitrides. Our DFT code often warns that a k-mesh, which is shifted off Γ, lacks the crystal's symmetry. For 107 bulk crystals with that warning, the HSE06 gaps were within 0.1 eV of VASP's. Its effect on the slabs is untested.", "warnings": ["Nothing tests how far the two crystals would react in time, or whether this interface could be grown. Other faces, endings or oxygen contents can give very different values."], "substrate": {"formula": "ThO2", "space_group": "Fm-3m", "lattice_lengths_A": [5.59, 5.59, 5.59], "face": "(111)", "cells_in_the_ending": 1, "outer_planes_before_relaxing": "O, Th at 0.8 Å, O at 1.6 Å", "on_the_relaxed_bare_face": "each element's outermost atom lies at a depth of 0.0 Å for O and 0.8 Å for Th", "hse06_gap_eV": 6.03, "r2scan_rvv10_gap_without_spin_orbit_coupling_eV": 4.88, "spin_orbit_coupling_included": true, "bare_ionisation_energy_eV": 6.94, "bare_electron_affinity_eV": 0.91}, "film": {"formula": "NbSi2", "space_group": "P6_222", "lattice_lengths_A": [4.785, 4.785, 6.576], "face": "(0001)", "cells_in_the_ending": 1, "outer_planes_before_relaxing": "NbSi₂, NbSi₂ at 2.2 Å", "on_the_relaxed_bare_face": "each element's outermost atom lies at a depth of 0.0 Å for Si and 0.0 Å for Nb", "note": "The lattice lengths are the unstrained crystal's, and the bare levels the strained film's.", "bare_work_function_eV": 3.86}, "fit": "3 cells of NbSi₂(0001) on 4 of ThO₂(111), with [01-10] along [10-1], in 54.1 Å² and 126 atoms; the film is strained by −4.6% and −4.6% in the plane and +2.1% along its normal", "values": {"electron_barrier_eV": 1.82, "hole_barrier_eV": 4.21, "work_of_separation_J_per_m2": 1.22, "shortest_distance_across_A": 1.76, "interface_dipole_eV": 1.13}, "standard_errors": {}, "definitions": {"electron_barrier_eV": "The substrate's conduction edge less the Fermi level.", "hole_barrier_eV": "The Fermi level less the substrate's valence edge.", "work_of_separation_J_per_m2": "The energy to part the interface into two relaxed slabs, with the film still strained.", "shortest_distance_across_A": "The shortest distance between an atom of the substrate and one of the film.", "interface_dipole_eV": "How far joining raises the film's levels against the substrate's, from where a common vacuum level puts them."}, "search": ["the learned potential PET-MAD, with D3's dispersion, relaxed 32 placings, and has a work of separation of 1.43 J/m² for this one", "ThO₂ ends, before relaxing and in one cell of its face, in O, Th at 0.8 Å, O at 1.6 Å", "NbSi₂ ends, before relaxing and in one cell of its face, in NbSi₂, NbSi₂ at 2.2 Å", "NbSi₂ is chiral, and the search may have laid it in either hand"], "other_endings": [], "bonding": "shortest distance across 1.76 Å (Si–O, the film's atom first); contacts within 1.17 times their covalent radii and 0.7 Å of both atoms' shortest: Si–O 1.8 per nm² at 1.76 Å, Nb–O 5.5 per nm² at 2.37–2.43 Å, Si–Th 7.4 per nm² at 3.15–3.40 Å", "structure": {"cell_A": [[7.905, 0.0, 0.0], [-3.952, 6.846, 0.0], [0.0, 0.0, 44.8]], "symbols": "O Th O O Th O O Th O O Th O O Th O O Th O O Th O O Th O O Th O O Th O O Th O O Th O O Th O O Th O O Th O O Th O O Th O O Th O O Th O O Th O O Th O O Th O O Th O O Th O Nb Si Si Nb Si Si Nb Si Si Nb Si Si Nb Si Si Nb Si Si Nb Si Si Nb Si Si Nb Si Si Nb Si Si Nb Si Si Nb Si Si Nb Si Si Nb Si Si Nb Si Si Nb Si Si Nb Si Si Nb Si Si", "substrate_atoms": 72, "positions_from_the_learned_potential_A": [[7.9, 0.0, 6.9], [1.97, 1.14, 7.64], [-0.0, 2.28, 8.48], [1.98, 1.14, 9.99], [-0.0, 2.28, 10.81], [-3.95, 6.85, 11.62], [0.0, 2.28, 13.24], [-3.95, 6.85, 14.04], [1.98, 1.14, 14.85], [-3.95, 6.85, 16.46], [1.98, 1.14, 17.27], [0.0, 2.28, 18.08], [1.98, 1.14, 19.71], [0.0, 2.27, 20.51], [3.95, 6.84, 21.34], [0.07, 2.25, 22.9], [0.0, 0.01, 23.83], [2.11, 0.91, 24.58], [5.92, 3.42, 6.9], [-0.0, 4.56, 7.64], [-1.98, 5.71, 8.48], [0.0, 4.56, 9.99], [-1.98, 5.7, 10.81], [-1.98, 3.42, 11.62], [-1.98, 5.7, 13.24], [-1.98, 3.42, 14.04], [0.0, 4.56, 14.85], [-1.98, 3.42, 16.46], [-0.0, 4.56, 17.27], [-1.98, 5.7, 18.08], [-0.0, 4.56, 19.72], [-1.98, 5.71, 20.5], [5.92, 3.41, 21.34], [-2.0, 5.69, 22.9], [5.85, 3.5, 23.71], [-0.02, 4.55, 24.45], [3.95, 0.0, 6.9], [5.93, 1.14, 7.64], [3.95, 2.28, 8.48], [5.93, 1.14, 9.99], [3.95, 2.28, 10.81], [0.0, 6.85, 11.62], [3.95, 2.28, 13.24], [0.0, 6.85, 14.04], [5.93, 1.14, 14.85], [0.0, 6.85, 16.46], [5.93, 1.14, 17.27], [3.95, 2.28, 18.08], [5.93, 1.14, 19.7], [3.95, 2.28, 20.48], [3.95, 0.01, 21.32], [3.95, 2.27, 22.92], [4.04, 0.03, 23.69], [6.09, 1.38, 24.54], [1.97, 3.42, 6.9], [3.95, 4.56, 7.64], [1.98, 5.71, 8.48], [3.95, 4.56, 9.99], [1.97, 5.7, 10.81], [1.98, 3.42, 11.62], [1.98, 5.7, 13.24], [1.98, 3.42, 14.04], [3.95, 4.56, 14.85], [1.98, 3.42, 16.46], [3.95, 4.56, 17.27], [1.98, 5.7, 18.08], [3.96, 4.56, 19.7], [1.99, 5.71, 20.5], [2.0, 3.43, 21.34], [1.97, 5.74, 22.91], [1.96, 3.33, 23.72], [3.71, 4.57, 24.55], [0.69, 3.42, 37.85], [-0.66, 5.71, 37.9], [2.03, 5.7, 37.89], [0.69, 5.71, 35.63], [2.02, 3.38, 35.65], [3.3, 1.19, 35.66], [-1.29, 6.84, 33.42], [-0.02, 4.56, 33.42], [5.35, 0.01, 33.42], [0.69, 3.42, 31.2], [-0.66, 5.66, 31.22], [2.03, 5.75, 31.2], [0.68, 5.69, 29.0], [2.06, 3.42, 28.97], [3.27, 1.17, 28.96], [2.56, 0.09, 26.68], [0.03, 4.58, 26.26], [1.26, 6.75, 26.76], [-3.26, 5.71, 37.85], [-0.66, 1.15, 37.9], [2.03, 1.14, 37.89], [0.69, 1.14, 35.63], [-1.93, 5.66, 35.65], [-0.65, 3.47, 35.66], [-1.29, 2.28, 33.42], [3.93, 6.84, 33.42], [1.4, 2.29, 33.42], [-3.27, 5.71, 31.19], [7.23, 1.09, 31.21], [2.03, 1.19, 31.22], [0.68, 1.16, 29.02], [-1.89, 5.69, 28.97], [-0.65, 3.46, 28.93], [6.56, 2.18, 26.68], [3.94, 6.82, 26.91], [1.27, 2.48, 26.87], [4.64, 1.14, 37.85], [3.29, 3.43, 37.9], [-1.92, 3.42, 37.89], [4.64, 3.42, 35.63], [5.98, 1.09, 35.65], [3.3, 5.75, 35.66], [2.66, 4.56, 33.42], [3.93, 2.27, 33.42], [-2.56, 4.57, 33.42], [4.64, 1.14, 31.19], [3.3, 3.37, 31.22], [-1.91, 3.46, 31.2], [4.66, 3.42, 29.01], [5.98, 1.09, 28.95], [3.27, 5.72, 28.98], [2.79, 4.56, 26.68], [3.97, 2.24, 26.85], [-2.44, 4.57, 26.85]], "relaxed_positions_A": [[7.9, 0.0, 6.9], [1.97, 1.14, 7.64], [-0.0, 2.28, 8.48], [1.98, 1.14, 9.99], [-0.0, 2.28, 10.81], [-3.95, 6.85, 11.62], [0.0, 2.28, 13.24], [-3.95, 6.85, 14.04], [1.98, 1.14, 14.85], [-3.95, 6.85, 16.46], [1.98, 1.14, 17.27], [0.0, 2.28, 18.08], [1.97, 1.14, 19.69], [0.0, 2.28, 20.51], [3.95, 6.84, 21.33], [0.05, 2.28, 22.89], [0.0, -0.0, 23.78], [2.1, 0.96, 24.56], [5.92, 3.42, 6.9], [-0.0, 4.56, 7.64], [-1.98, 5.71, 8.48], [0.0, 4.56, 9.99], [-1.98, 5.7, 10.81], [-1.98, 3.42, 11.62], [-1.98, 5.7, 13.24], [-1.98, 3.42, 14.04], [0.0, 4.56, 14.85], [-1.98, 3.42, 16.46], [0.0, 4.56, 17.27], [-1.98, 5.7, 18.08], [0.0, 4.56, 19.7], [-1.98, 5.71, 20.5], [5.92, 3.41, 21.31], [-1.99, 5.68, 22.89], [5.86, 3.46, 23.69], [-0.02, 4.56, 24.47], [3.95, 0.0, 6.9], [5.93, 1.14, 7.64], [3.95, 2.28, 8.48], [5.93, 1.14, 9.99], [3.95, 2.28, 10.81], [0.0, 6.85, 11.62], [3.95, 2.28, 13.24], [0.0, 6.85, 14.04], [5.93, 1.14, 14.85], [0.0, 6.85, 16.46], [5.93, 1.14, 17.27], [3.95, 2.28, 18.08], [5.93, 1.14, 19.69], [3.95, 2.28, 20.48], [3.95, 0.01, 21.3], [3.94, 2.28, 22.89], [4.01, 0.03, 23.69], [6.04, 1.31, 24.51], [1.97, 3.42, 6.9], [3.95, 4.56, 7.64], [1.98, 5.71, 8.48], [3.95, 4.56, 9.99], [1.97, 5.7, 10.81], [1.98, 3.42, 11.62], [1.98, 5.7, 13.24], [1.98, 3.42, 14.04], [3.95, 4.56, 14.85], [1.98, 3.42, 16.46], [3.95, 4.56, 17.27], [1.98, 5.7, 18.08], [3.95, 4.56, 19.69], [1.98, 5.71, 20.51], [1.99, 3.42, 21.32], [1.96, 5.73, 22.89], [1.97, 3.36, 23.71], [3.77, 4.56, 24.51], [0.68, 3.43, 37.94], [-0.66, 5.72, 37.98], [2.03, 5.71, 37.98], [0.68, 5.71, 35.72], [2.02, 3.38, 35.74], [3.29, 1.19, 35.74], [-1.3, 6.85, 33.51], [-0.03, 4.56, 33.51], [5.34, 0.01, 33.5], [0.68, 3.42, 31.3], [-0.65, 5.66, 31.27], [2.01, 5.75, 31.27], [0.66, 5.69, 29.03], [2.05, 3.43, 29.06], [3.27, 1.17, 29.05], [2.57, 0.12, 26.78], [0.05, 4.69, 26.22], [1.29, 6.72, 26.76], [-3.27, 5.71, 37.94], [-0.66, 1.15, 37.98], [2.03, 1.15, 37.98], [0.68, 1.15, 35.72], [-1.93, 5.66, 35.74], [-0.66, 3.48, 35.74], [-1.3, 2.29, 33.51], [3.92, 6.84, 33.51], [1.39, 2.29, 33.5], [-3.27, 5.71, 31.27], [7.24, 1.1, 31.28], [2.02, 1.19, 31.28], [0.67, 1.17, 29.07], [-1.9, 5.7, 29.04], [-0.68, 3.44, 29.04], [6.53, 2.16, 26.67], [3.94, 6.82, 26.93], [1.18, 2.56, 26.92], [4.64, 1.15, 37.94], [3.29, 3.43, 37.98], [-1.93, 3.43, 37.98], [4.63, 3.43, 35.72], [5.97, 1.1, 35.74], [3.29, 5.76, 35.74], [2.66, 4.57, 33.51], [3.92, 2.28, 33.51], [-2.56, 4.57, 33.5], [4.63, 1.14, 31.27], [3.3, 3.38, 31.29], [-1.92, 3.47, 31.28], [4.65, 3.43, 29.07], [5.97, 1.1, 29.0], [3.26, 5.72, 29.03], [2.8, 4.56, 26.74], [3.99, 2.23, 26.92], [-2.39, 4.56, 26.88]], "largest_force_eV_per_A": 0.03}, "run_times": ["structure search with the learned potential PET-MAD and D3 (126 atoms): 191 s on 16 vCPUs (AMD EPYC).", "r²SCAN+rVV10 potentials and edges of a bulk crystal in our DFT code (3 atoms): 4 s on 16 vCPUs (AMD EPYC).", "HSE06 band edges of a bulk crystal in our DFT code (3 atoms): 6 s on 16 vCPUs (AMD EPYC).", "r²SCAN+rVV10 relaxation of a slab in our DFT code, 3 runs (54 to 126 atoms): 37 to 177 s each on 16 vCPUs (AMD EPYC, Intel Xeon).", "r²SCAN+rVV10 single point of a slab in our DFT code, 3 runs (54 to 126 atoms): 40 to 412 s each on 16 vCPUs (AMD EPYC, Intel Xeon)."]}